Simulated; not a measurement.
{"material": "Pnma YF₃(010) on I4/mmm Na₄OI₂(001)", "family": "junctions of semiconductors and insulators", "design": {"substrate": "Na4OI2", "film": "YF3", "fit": 1}, "method": "One abrupt interface between two stoichiometric slabs in vacuum, at 0 K, with the film strained to the substrate. Indices are on the axes of each space group's standard setting. Each crystal was relaxed beforehand in r²SCAN+rVV10 in VASP. The learned potential PET-MAD ranked its faces and endings, and with D3 chose the arrangement, and but for magnetic metals and some other magnets set the film's thinning and inner displacements and each slab's far face, which DFT holds as they are. r²SCAN+rVV10 in our DFT code (PAW, 480 eV, dipole correction) relaxed up to 6 Å on each side of the interface, and the same atoms of each slab alone, for up to three pairs of endings. The values are those of the pair with the highest work of separation less the cost of its two cuts, which is the potential's less what the bare slabs gain in DFT. Band edges are those of the unstrained bulk crystals in HSE06, plus any spin–orbit shift from r²SCAN in VASP, lined up by the atoms' potentials in each slab's middle, and followed to the interface along any field there.", "check_against_measurements": {"summary": "The valence offsets were compared with published measurements on 103 pairs, whatever face was measured, and the conduction offsets on 40, many of them derived from measured gaps. They were 0.91 and 0.93 eV off (root mean square). Half of the valence offsets were within 0.38 eV, but 19 missed by over 1 eV, and the worst by 3.9 eV. Sorted afterwards, those with a face that is said to be made neutral by a partly filled plane, or with a warning of a field, did no better than predicting no change, and those with a gap of over 6 eV were about 1.2 eV off. The work and the dipole are unchecked. About a fifth of the library was added after this comparison: most of its magnets, ordered alloys and semimetals, every crystal of over 24 atoms, and those with Pr, Nd or a noble gas.", "properties": {"valence offset": {"bar": "missed, with a mean error in a change of 0.92 eV, against a bar of 0.35 and 1.76 for predicting no change", "least_change_taken_as_resolved": "0.95 eV"}, "conduction offset": {"bar": "missed, with a mean error in a change of 0.70 eV, against a bar of 0.35 and 1.42 for predicting no change", "least_change_taken_as_resolved": "0.95 eV"}}}, "known_limit": "Our DFT code often warns that a k-mesh, which is shifted off Γ, lacks the crystal's symmetry. For 107 bulk crystals with that warning, the HSE06 gaps were within 0.1 eV of VASP's. Its effect on the slabs is untested.", "warnings": ["Nothing tests how far the two crystals would react in time, or whether this interface could be grown. Other faces, endings or oxygen contents can give very different values."], "substrate": {"formula": "Na4OI2", "space_group": "I4/mmm", "lattice_lengths_A": [4.601, 4.601, 15.753], "face": "(001)", "cells_in_the_ending": 1, "outer_planes_before_relaxing": "NaI, Na₂O at 2.4 Å", "on_the_relaxed_bare_face": "each element's outermost atom lies at a depth of 0.0 Å for I, 0.2 Å for Na and 2.4 Å for O", "hse06_gap_eV": 3.72, "r2scan_rvv10_gap_without_spin_orbit_coupling_eV": 3.06, "spin_orbit_coupling_included": true, "bare_ionisation_energy_eV": 5.36, "bare_electron_affinity_eV": 1.63}, "film": {"formula": "YF3", "space_group": "Pnma", "lattice_lengths_A": [6.37, 6.835, 4.34], "face": "(010)", "cells_in_the_ending": 1, "outer_planes_before_relaxing": "F₂, Y₂F₂ at 1.3 Å, F₂ at 2.6 Å", "on_the_relaxed_bare_face": "each element's outermost atom lies at a depth of 0.0 Å for F and 1.2 Å for Y", "note": "The lattice lengths are the unstrained crystal's, and the bare levels the strained film's.", "hse06_gap_eV": 10.31, "r2scan_rvv10_gap_without_spin_orbit_coupling_eV": 8.72, "spin_orbit_coupling_included": true, "bare_ionisation_energy_eV": 10.75, "bare_electron_affinity_eV": 0.43}, "fit": "3 cells of YF₃(010) on 4 of Na₄OI₂(001), with [100] along [1-10], in 84.7 Å² and 228 atoms; the film is strained by +2.2% and +0.0% in the plane and −0.7% along its normal", "values": {"valence_offset_eV": -5.29, "conduction_offset_eV": 1.3, "work_of_separation_J_per_m2": 0.19, "shortest_distance_across_A": 3.17, "interface_dipole_eV": 0.1, "alignment": "straddling (type I), with the lower conduction edge in Na₄OI₂ and the higher valence edge in Na₄OI₂"}, "standard_errors": {}, "definitions": {"valence_offset_eV": "The film's valence edge less the substrate's.", "conduction_offset_eV": "The film's conduction edge less the substrate's.", "work_of_separation_J_per_m2": "The energy to part the interface into two relaxed slabs, with the film still strained.", "shortest_distance_across_A": "The shortest distance between an atom of the substrate and one of the film.", "interface_dipole_eV": "How far joining raises the film's levels against the substrate's, from where a common vacuum level puts them."}, "search": ["the learned potential PET-MAD, with D3's dispersion, relaxed 32 placings, and has a work of separation of 0.25 J/m² for this one", "Na₄OI₂ ends, before relaxing and in one cell of its face, in NaI, Na₂O at 2.4 Å", "YF₃ ends, before relaxing and in one cell of its face, in F₂, Y₂F₂ at 1.3 Å, F₂ at 2.6 Å"], "other_endings": [], "bonding": "shortest distance across 3.17 Å (F–Na, the film's atom first); contacts within 1.17 times their covalent radii and 0.7 Å of both atoms' shortest: Y–I 1.2 per nm² at 3.78 Å", "structure": {"cell_A": [[4.601, 4.601, 0.0], [-9.203, 9.203, 0.0], [0.0, 0.0, 56.0]], "symbols": "I Na Na Na O Na I I Na Na Na O Na I I Na Na Na O Na I I Na Na Na O Na I I Na Na Na O Na I I Na Na Na O Na I I Na Na Na O Na I I Na Na Na O Na I I Na Na Na O Na I I Na Na Na O Na I I Na Na Na O Na I I Na Na Na O Na I F F Y Y F F F F F F Y Y F F F F F F Y Y F F F F F F Y Y F F F F F F Y Y F F F F F F Y Y F F F F F F Y Y F F F F F F Y Y F F F F F F Y Y F F F F F F Y Y F F F F F F Y Y F F F F F F Y Y F F F F F F Y Y F F F F F F Y Y F F F F F F Y Y F F F F F F Y Y F F F F F F Y Y F F F F F F Y Y F F F F", "substrate_atoms": 84, "positions_from_the_learned_potential_A": [[-2.3, 6.9, 6.63], [0.0, 9.2, 6.83], [-2.29, 4.61, 9.05], [-4.61, 6.9, 9.06], [-4.6, 4.6, 9.06], [-4.6, 4.6, 11.31], [-2.3, 6.9, 11.46], [-4.6, 4.6, 14.53], [-2.3, 6.9, 14.67], [-4.6, 6.9, 16.93], [-2.3, 4.6, 16.93], [-2.3, 6.9, 16.93], [-2.3, 6.9, 19.18], [-4.6, 4.6, 19.33], [-2.3, 6.9, 22.4], [-4.6, 4.6, 22.55], [-2.31, 4.59, 24.8], [-4.59, 6.92, 24.82], [-4.61, 4.63, 24.8], [-4.61, 4.68, 27.06], [-2.26, 6.93, 27.26], [-2.3, 11.5, 6.63], [-4.6, 9.2, 6.83], [-2.29, 9.21, 9.05], [-4.61, 11.5, 9.06], [-4.6, 9.21, 9.06], [-4.6, 9.2, 11.31], [-6.9, 6.9, 11.46], [-4.6, 9.2, 14.53], [-6.9, 6.9, 14.67], [-4.6, 11.5, 16.93], [-2.3, 9.2, 16.93], [-6.9, 6.9, 16.93], [-6.9, 6.9, 19.18], [-4.6, 9.2, 19.33], [-6.9, 6.9, 22.4], [-4.6, 9.2, 22.55], [-2.29, 9.22, 24.81], [-4.61, 11.51, 24.81], [-4.57, 9.21, 24.8], [-4.53, 9.23, 27.08], [-6.89, 6.98, 27.23], [2.3, 2.3, 6.63], [-4.6, 13.8, 6.83], [-6.9, 9.21, 9.05], [-0.01, 2.3, 9.06], [-9.2, 9.21, 9.06], [0.0, 0.0, 11.31], [-6.9, 11.5, 11.46], [0.0, 0.0, 14.53], [-6.9, 11.5, 14.67], [0.0, 2.3, 16.93], [-6.9, 9.2, 16.93], [-6.9, 11.5, 16.93], [-6.9, 11.5, 19.18], [0.0, 0.0, 19.33], [-6.9, 11.5, 22.4], [0.0, 0.0, 22.55], [-6.89, 9.21, 24.83], [-0.01, 2.29, 24.8], [-4.6, 13.79, 24.78], [-4.6, 13.79, 27.05], [-6.92, 11.48, 27.05], [2.3, 6.9, 6.63], [0.0, 4.6, 6.83], [2.31, 4.61, 9.05], [-0.01, 6.9, 9.06], [0.0, 4.6, 9.06], [0.0, 4.6, 11.31], [-2.3, 2.3, 11.46], [0.0, 4.6, 14.53], [-2.3, 2.3, 14.67], [-0.0, 6.9, 16.93], [2.3, 4.6, 16.93], [2.3, 6.9, 16.93], [2.3, 6.9, 19.18], [0.0, 4.6, 19.33], [2.3, 6.9, 22.4], [0.0, 4.6, 22.55], [2.3, 4.6, 24.81], [-0.01, 6.91, 24.83], [-0.02, 4.61, 24.77], [-0.04, 4.6, 27.03], [2.27, 6.87, 27.05], [-0.77, 1.11, 49.37], [0.86, 4.08, 49.37], [-0.62, 2.95, 48.11], [2.7, 4.23, 48.11], [-4.37, 12.63, 48.15], [1.64, 2.02, 48.15], [0.84, 4.16, 46.8], [-0.7, 1.09, 46.8], [-7.54, 9.53, 45.98], [3.15, 3.45, 45.98], [-6.04, 10.73, 44.7], [-0.26, 0.35, 44.7], [2.16, 5.73, 44.69], [0.88, 2.41, 44.69], [3.12, 3.44, 43.42], [-7.54, 9.51, 43.42], [-0.66, 1.06, 42.56], [0.81, 4.2, 42.56], [-0.72, 2.99, 41.29], [2.73, 4.15, 41.29], [-4.29, 12.57, 41.29], [1.58, 2.1, 41.29], [0.81, 4.2, 40.03], [-0.66, 1.06, 40.03], [-7.54, 9.51, 39.16], [3.12, 3.44, 39.16], [-6.02, 10.72, 37.9], [-0.27, 0.36, 37.9], [2.15, 5.73, 37.9], [0.88, 2.41, 37.9], [3.12, 3.44, 36.63], [-7.54, 9.51, 36.63], [-0.66, 1.06, 35.77], [0.81, 4.2, 35.77], [-0.71, 2.97, 34.54], [2.72, 4.14, 34.54], [-4.29, 12.57, 34.49], [1.59, 2.09, 34.5], [0.81, 4.18, 33.24], [-0.66, 1.05, 33.24], [-7.55, 9.53, 32.38], [3.15, 3.41, 32.4], [-6.13, 10.77, 31.08], [-0.24, 0.29, 31.16], [2.25, 5.74, 31.08], [0.88, 2.5, 31.07], [3.27, 3.49, 29.84], [-7.68, 9.63, 29.81], [-3.84, 4.18, 49.37], [-2.21, 7.14, 49.37], [-3.69, 6.02, 48.11], [-0.37, 7.3, 48.11], [1.77, 6.49, 48.15], [-1.43, 5.09, 48.15], [-2.22, 7.22, 46.8], [-3.76, 4.16, 46.8], [-1.41, 3.4, 45.98], [0.08, 6.52, 45.98], [0.1, 4.6, 44.7], [-3.33, 3.42, 44.7], [-0.91, 8.8, 44.69], [-2.19, 5.48, 44.69], [0.05, 6.51, 43.42], [-1.41, 3.37, 43.42], [-3.73, 4.13, 42.56], [-2.26, 7.26, 42.56], [-3.78, 6.05, 41.29], [-0.34, 7.21, 41.29], [1.84, 6.44, 41.29], [-1.48, 5.16, 41.29], [-2.26, 7.26, 40.03], [-3.73, 4.13, 40.03], [-1.41, 3.38, 39.16], [0.05, 6.51, 39.16], [0.11, 4.58, 37.9], [-3.33, 3.42, 37.9], [-0.91, 8.8, 37.9], [-2.19, 5.47, 37.9], [0.05, 6.51, 36.63], [-1.41, 3.37, 36.63], [-3.73, 4.13, 35.77], [-2.26, 7.26, 35.77], [-3.78, 6.05, 34.51], [-0.36, 7.22, 34.52], [1.84, 6.45, 34.5], [-1.49, 5.16, 34.49], [-2.27, 7.23, 33.19], [-3.75, 4.13, 33.19], [-1.43, 3.39, 32.4], [0.08, 6.51, 32.39], [0.04, 4.63, 31.16], [-3.28, 3.33, 31.1], [-0.83, 8.72, 30.95], [-2.24, 5.52, 31.06], [0.21, 6.4, 29.82], [-1.37, 3.54, 29.84], [-6.91, 7.24, 49.37], [-5.28, 10.21, 49.37], [-6.75, 9.08, 48.11], [-3.44, 10.37, 48.11], [-1.3, 9.56, 48.15], [-4.49, 8.16, 48.15], [-5.29, 10.29, 46.8], [-6.83, 7.23, 46.8], [-4.47, 6.47, 45.98], [-2.99, 9.58, 45.98], [-2.97, 7.66, 44.7], [-6.39, 6.49, 44.7], [-3.98, 11.86, 44.69], [-5.26, 8.54, 44.69], [-3.01, 9.58, 43.42], [-4.48, 6.44, 43.42], [-6.8, 7.2, 42.56], [-5.33, 10.33, 42.56], [-6.85, 9.12, 41.29], [-3.41, 10.28, 41.29], [-1.23, 9.51, 41.29], [-4.55, 8.23, 41.29], [-5.33, 10.33, 40.03], [-6.79, 7.2, 40.03], [-4.48, 6.44, 39.16], [-3.01, 9.58, 39.16], [-2.95, 7.65, 37.9], [-6.4, 6.49, 37.9], [-3.98, 11.87, 37.9], [-5.25, 8.54, 37.9], [-3.01, 9.58, 36.63], [-4.48, 6.44, 36.63], [-6.8, 7.2, 35.77], [-5.33, 10.33, 35.77], [-6.84, 9.1, 34.52], [-3.41, 10.28, 34.5], [-1.23, 9.5, 34.49], [-4.55, 8.23, 34.49], [-5.32, 10.29, 33.18], [-6.83, 7.18, 33.18], [-4.53, 6.49, 32.35], [-2.97, 9.52, 32.35], [-3.05, 7.65, 31.06], [-1.8, 11.0, 31.05], [-3.93, 11.78, 31.02], [-5.35, 8.62, 30.94], [-2.96, 9.49, 29.78], [-4.53, 6.48, 29.8]], "relaxed_positions_A": [[-2.3, 6.9, 6.63], [0.0, 9.2, 6.83], [-2.29, 4.61, 9.05], [-4.61, 6.9, 9.06], [-4.6, 4.6, 9.06], [-4.6, 4.6, 11.31], [-2.3, 6.9, 11.46], [-4.6, 4.6, 14.53], [-2.3, 6.9, 14.67], [-4.6, 6.9, 16.93], [-2.3, 4.6, 16.93], [-2.3, 6.9, 16.93], [-2.3, 6.9, 19.18], [-4.6, 4.6, 19.33], [-2.3, 6.9, 22.4], [-4.6, 4.6, 22.55], [-2.31, 4.59, 24.8], [-4.59, 6.92, 24.82], [-4.6, 4.63, 24.82], [-4.6, 4.67, 27.06], [-2.26, 6.93, 27.36], [-2.3, 11.5, 6.63], [-4.6, 9.2, 6.83], [-2.29, 9.21, 9.05], [-4.61, 11.5, 9.06], [-4.6, 9.21, 9.06], [-4.6, 9.2, 11.31], [-6.9, 6.9, 11.46], [-4.6, 9.2, 14.53], [-6.9, 6.9, 14.67], [-4.6, 11.5, 16.93], [-2.3, 9.2, 16.93], [-6.9, 6.9, 16.93], [-6.9, 6.9, 19.18], [-4.6, 9.2, 19.33], [-6.9, 6.9, 22.4], [-4.6, 9.2, 22.55], [-2.29, 9.22, 24.81], [-4.61, 11.5, 24.8], [-4.57, 9.2, 24.82], [-4.52, 9.23, 27.08], [-6.88, 6.99, 27.35], [2.3, 2.3, 6.63], [-4.6, 13.8, 6.83], [-6.9, 9.21, 9.05], [-0.01, 2.3, 9.06], [-9.2, 9.21, 9.06], [0.0, 0.0, 11.31], [-6.9, 11.5, 11.46], [0.0, 0.0, 14.53], [-6.9, 11.5, 14.67], [0.0, 2.3, 16.93], [-6.9, 9.2, 16.93], [-6.9, 11.5, 16.93], [-6.9, 11.5, 19.18], [0.0, 0.0, 19.33], [-6.9, 11.5, 22.4], [0.0, 0.0, 22.55], [-6.89, 9.21, 24.82], [-0.01, 2.29, 24.79], [-4.59, 13.79, 24.79], [-4.6, 13.78, 27.04], [-6.92, 11.48, 27.1], [2.3, 6.9, 6.63], [0.0, 4.6, 6.83], [2.31, 4.61, 9.05], [-0.01, 6.9, 9.06], [0.0, 4.6, 9.06], [0.0, 4.6, 11.31], [-2.3, 2.3, 11.46], [0.0, 4.6, 14.53], [-2.3, 2.3, 14.67], [0.0, 6.9, 16.93], [2.3, 4.6, 16.93], [2.3, 6.9, 16.93], [2.3, 6.9, 19.18], [0.0, 4.6, 19.33], [2.3, 6.9, 22.4], [0.0, 4.6, 22.55], [2.29, 4.59, 24.8], [-0.0, 6.91, 24.82], [-0.02, 4.6, 24.79], [-0.04, 4.59, 27.03], [2.28, 6.85, 27.11], [-0.77, 1.1, 49.37], [0.86, 4.07, 49.38], [-0.62, 2.94, 48.12], [2.7, 4.23, 48.12], [-4.37, 12.62, 48.16], [1.64, 2.02, 48.16], [0.84, 4.15, 46.81], [-0.7, 1.09, 46.81], [-7.54, 9.53, 45.99], [3.15, 3.44, 45.99], [-6.04, 10.73, 44.7], [-0.26, 0.35, 44.7], [2.16, 5.73, 44.69], [0.88, 2.41, 44.69], [3.12, 3.44, 43.43], [-7.54, 9.51, 43.43], [-0.66, 1.06, 42.57], [0.81, 4.19, 42.56], [-0.72, 2.98, 41.3], [2.73, 4.14, 41.3], [-4.29, 12.57, 41.3], [1.58, 2.09, 41.3], [0.8, 4.19, 40.04], [-0.66, 1.06, 40.03], [-7.55, 9.51, 39.17], [3.12, 3.44, 39.17], [-6.02, 10.72, 37.91], [-0.27, 0.35, 37.91], [2.15, 5.73, 37.91], [0.88, 2.4, 37.91], [3.12, 3.44, 36.64], [-7.54, 9.51, 36.64], [-0.66, 1.06, 35.78], [0.81, 4.19, 35.77], [-0.7, 2.97, 34.53], [2.72, 4.15, 34.53], [-4.29, 12.57, 34.52], [1.6, 2.08, 34.53], [0.81, 4.18, 33.26], [-0.67, 1.05, 33.26], [-7.57, 9.55, 32.42], [3.15, 3.39, 32.44], [-6.14, 10.76, 31.09], [-0.24, 0.28, 31.18], [2.25, 5.72, 31.13], [0.86, 2.5, 31.11], [3.24, 3.48, 29.91], [-7.69, 9.62, 29.86], [-3.84, 4.17, 49.37], [-2.21, 7.14, 49.38], [-3.69, 6.01, 48.12], [-0.37, 7.3, 48.12], [1.77, 6.49, 48.16], [-1.43, 5.08, 48.16], [-2.22, 7.22, 46.81], [-3.77, 4.16, 46.81], [-1.41, 3.39, 45.99], [0.08, 6.51, 45.99], [0.1, 4.59, 44.7], [-3.33, 3.41, 44.7], [-0.91, 8.79, 44.69], [-2.19, 5.47, 44.69], [0.05, 6.5, 43.43], [-1.41, 3.37, 43.43], [-3.73, 4.13, 42.57], [-2.26, 7.26, 42.56], [-3.78, 6.05, 41.3], [-0.34, 7.21, 41.3], [1.84, 6.44, 41.3], [-1.48, 5.16, 41.3], [-2.26, 7.26, 40.04], [-3.73, 4.13, 40.03], [-1.41, 3.37, 39.17], [0.05, 6.51, 39.17], [0.11, 4.58, 37.91], [-3.33, 3.42, 37.91], [-0.91, 8.8, 37.91], [-2.19, 5.47, 37.91], [0.05, 6.5, 36.64], [-1.41, 3.37, 36.64], [-3.73, 4.13, 35.78], [-2.26, 7.26, 35.77], [-3.77, 6.04, 34.5], [-0.36, 7.23, 34.52], [1.84, 6.45, 34.53], [-1.48, 5.16, 34.52], [-2.27, 7.23, 33.22], [-3.76, 4.14, 33.21], [-1.45, 3.39, 32.44], [0.09, 6.49, 32.43], [0.03, 4.62, 31.18], [-3.29, 3.32, 31.11], [-0.85, 8.7, 30.99], [-2.24, 5.52, 31.11], [0.19, 6.4, 29.88], [-1.38, 3.53, 29.9], [-6.91, 7.24, 49.37], [-5.28, 10.21, 49.38], [-6.75, 9.08, 48.12], [-3.44, 10.36, 48.12], [-1.3, 9.56, 48.16], [-4.49, 8.15, 48.16], [-5.29, 10.29, 46.81], [-6.83, 7.23, 46.81], [-4.47, 6.46, 45.99], [-2.99, 9.58, 45.99], [-2.97, 7.66, 44.7], [-6.39, 6.48, 44.7], [-3.98, 11.86, 44.69], [-5.26, 8.54, 44.69], [-3.01, 9.57, 43.43], [-4.48, 6.44, 43.43], [-6.8, 7.19, 42.57], [-5.33, 10.33, 42.56], [-6.85, 9.12, 41.3], [-3.41, 10.28, 41.3], [-1.23, 9.5, 41.3], [-4.55, 8.23, 41.3], [-5.33, 10.33, 40.04], [-6.79, 7.19, 40.03], [-4.48, 6.44, 39.17], [-3.01, 9.57, 39.17], [-2.95, 7.65, 37.91], [-6.4, 6.49, 37.91], [-3.98, 11.86, 37.91], [-5.25, 8.54, 37.91], [-3.01, 9.57, 36.64], [-4.48, 6.44, 36.64], [-6.8, 7.19, 35.78], [-5.33, 10.33, 35.77], [-6.82, 9.1, 34.51], [-3.41, 10.29, 34.49], [-1.23, 9.51, 34.52], [-4.55, 8.22, 34.52], [-5.32, 10.28, 33.19], [-6.84, 7.19, 33.2], [-4.55, 6.49, 32.4], [-2.96, 9.51, 32.39], [-3.06, 7.64, 31.07], [-1.81, 10.99, 31.05], [-3.94, 11.78, 31.07], [-5.37, 8.6, 30.98], [-3.01, 9.48, 29.85], [-4.53, 6.44, 29.87]], "largest_force_eV_per_A": 0.055}, "run_times": ["structure search with the learned potential PET-MAD and D3 (228 atoms): 487 s on 16 vCPUs (AMD EPYC).", "r²SCAN+rVV10 potentials and edges of a bulk crystal in our DFT code, 2 runs (7 to 16 atoms): 5 to 6 s each on 16 vCPUs (AMD EPYC, Intel Xeon).", "HSE06 band edges of a bulk crystal in our DFT code, 2 runs (7 to 16 atoms): 9 to 10 s each on 16 vCPUs (AMD EPYC, Intel Xeon).", "r²SCAN+rVV10 relaxation of a slab in our DFT code, 3 runs (84 to 228 atoms): 34 to 1,529 s each on 16 vCPUs (AMD EPYC, Intel Xeon).", "r²SCAN+rVV10 single point of a slab in our DFT code, 3 runs (84 to 228 atoms): 50 to 669 s each on 16 vCPUs (Intel Xeon)."]}